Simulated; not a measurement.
{"formula": "Sr14Al8As3", "space_group": "R-3", "property": "magnetic ground state among collinear orders", "method": {"name": "r²SCAN", "program": "dft", "known_error": "On metals with no moment on V to Ni or in an f shell in our tests, it told rightly whether a magnet has a net moment or is an antiferromagnet in 4 of 7, gave moments to 7 of 18 that have no magnetic order, and made weak magnets' moments several times too large. Its competing phases and elements may have used any of our builds. Put on one zero, their energies agreed within 0.13 meV per atom in nine of ten, but about one magnetic run in fifty ended in another state."}, "notes": ["The moments are spins alone, and a site's is that within a sphere whose radius is about 0.4 of its atom's shortest bond.", "A label such as Sr2 counts that element's sites, in the structure's order.", "The polarisation is averaged over about 0.1 eV."], "caution": "Some of these results are doubtful; see the notes after them.", "structure": {"cell": {"a": 11.907, "c": 39.901}, "sites": [["Sr", "3a", 0, 0, 0], ["Sr", "3b", 0, 0, 0.5], ["Sr", "6c", 0, 0, 0.0915], ["Sr", "18f", 0.0027, 0.3745, 0.7896], ["Sr", "18f", 0.007, 0.494, 0.3034], ["Sr", "18f", 0.0211, 0.7308, 0.784], ["Sr", "18f", 0.0855, 0.8663, 0.2899], ["Al", "6c", 0, 0, 0.223], ["Al", "6c", 0, 0, 0.3569], ["Al", "18f", 0.0054, 0.8724, 0.1672], ["Al", "18f", 0.0557, 0.9084, 0.4143], ["As", "18f", 0.0678, 0.5458, 0.6171]], "relaxed_in": "r²SCAN", "starting_structure": "a guess, made by putting other elements into another crystal's structure, and relaxing or resizing it with learned potentials"}, "values": {"magnetic_order": "ferromagnetic", "kind_of_order_is_decided_in_this_method": true, "net_moment_μB_per_formula_unit": 2.61, "magnetisation_T": 0.037, "site_moments_μB": {"Sr2": 0.2, "Sr3": 0.04, "Sr4": 0.05, "Sr5": 0.04, "Sr6": 0.03, "Sr7": 0.05}, "spin_polarisation_at_fermi_level_percent": 59, "list_of_orders": [{"order": "parallel spins", "energy_meV_per_magnetic_atom": 0}, {"order": "spins opposed in 2/3 of the Sr2–Sr2 pairs at 11.91 Å and 1/3 at 14.97 Å", "energy_meV_per_magnetic_atom": 97}, {"order": "spins opposed in 2/3 of the Sr2–Sr2 pairs at 11.91 Å and 2/3 at 14.97 Å", "energy_meV_per_magnetic_atom": 108}, {"order": "spins opposed in none of the Sr2–Sr2 pairs at 11.91 Å and all at 14.97 Å", "energy_meV_per_magnetic_atom": 150}]}, "ground_state": {"method": "r²SCAN", "program": "dft", "energy_above_hull_meV_per_atom": 4}, "notes_on_the_results": {"notes": ["By their coarse meshes of k-points, the list's energies can be several meV off.", "DFT often gives a metal weak moments that the real one lacks, so this one's may not be real.", "This is the lowest state found from five collinear starts. The list's distances and energies, per magnetic atom, are from rougher runs with fewer k-points, on the structure relaxed from parallel spins. With the two compared states relaxed and with the full k-points, the best other state lies 82 meV per magnetic atom higher. Most of the moment lies outside the spheres of the atoms that count as magnetic, so these energies aren't couplings between those atoms' spins. The list leaves out the state without moments, which lies at +286. The atoms that count as magnetic here are 4% of the Sr.", "It isn't a half-metal: the minority spin has a gap of 0.55 eV, but the Fermi level lies 0.20 eV above it."]}}